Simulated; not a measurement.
{"series": "Covers on the 0.76 nm (111) film of CoSi (B20) whose faces are the two unlike sides of one cut, with the upper ending in Co that, as cut, lies 0.71 Å above the next layer, of Si", "what_changes": "the element on its upper face, at 3.0 atoms per nm²", "about": "These values are gathered from the members' own records, and the series may have further members that aren't given here. A pair of members is compared in the methods that have both. The methods disagree on it if two put it in opposite orders, each by more than any stated margin, and it's otherwise too close to tell if one is within that margin. Signs are counted likewise. A percentage is null where the mean size is within the margin. Agreement between methods doesn't show that they're right.", "quantities": [{"quantity": "the change in the ballistic conductance along [10-1], in % of the bare film's", "methods_and_checks": ["Plane-wave DFT in VASP, for perfect, free-standing cuts through the crystal, relaxed in r²SCAN, and scaled to each other method's lattice. The cover has one atom in each repeat of the bare film, or 3.0 per nm². It's perfectly ordered, so it changes the bands but scatters nothing. Its atoms lie 6.2 Å apart, in rows that are 5.4 Å apart and run at 60° to [10-1] and 30° to [1-21]. Sizes are nominal. The ballistic conductance counts the open channels at 300 K, and isn't a resistivity. It hasn't been checked against measurements."], "members": [{"member": "Cl", "note": "It has moments in r²SCAN, unlike the bulk in these runs. r²SCAN tends to overestimate a metal's moments, so they may be too large or spurious. The methods differ by over half on the largest moment, which is part of their spread.", "r²SCAN": -7.0, "PBEsol": 2.0, "RPBE": -7.0}, {"member": "F", "note": "It has moments in r²SCAN, unlike the bulk in these runs. r²SCAN tends to overestimate a metal's moments, so they may be too large or spurious. The methods differ by over half on the largest moment, which is part of their spread.", "r²SCAN": -4.0, "PBEsol": 9.0, "RPBE": -2.0}, {"member": "H", "note": "It has moments in r²SCAN, unlike the bulk in these runs. r²SCAN tends to overestimate a metal's moments, so they may be too large or spurious. The methods differ by over half on the largest moment, which is part of their spread. In r²SCAN the conductance changes by over half within 0.1 eV of the chemical potential, so a small error in the levels would move it much.", "r²SCAN": -65.0, "PBEsol": -22.0, "RPBE": -9.0}, {"member": "N", "note": "It has moments in r²SCAN, unlike the bulk in these runs. r²SCAN tends to overestimate a metal's moments, so they may be too large or spurious. The methods differ by over half on the largest moment, which is part of their spread.", "r²SCAN": 21.0, "PBEsol": -6.0, "RPBE": -28.0}, {"member": "O", "note": "It has moments in r²SCAN, unlike the bulk in these runs. r²SCAN tends to overestimate a metal's moments, so they may be too large or spurious. The methods differ by over half on the largest moment, which is part of their spread. In r²SCAN the conductance changes by over half within 0.1 eV of the chemical potential, so a small error in the levels would move it much. In PBEsol two starts ended in different states of the spins. ", "r²SCAN": -47.0, "PBEsol": -6.0, "RPBE": -33.0}], "agreement": {"margin": 3.0, "all methods": {"on_each_member's_sign": {"agree": 2, "disagree": 2, "too_close_to_tell": 1}, "on_each_pair's_order": {"agree": 3, "disagree": 4, "too_close_to_tell": 3}}, "PBEsol against r²SCAN": {"on_each_member's_sign": {"agree": 2, "disagree": 2, "too_close_to_tell": 1}, "on_each_pair's_order": {"agree": 6, "disagree": 2, "too_close_to_tell": 2}, "mean_difference": 15.8, "mean_absolute_difference_as_percent_of_the_mean_size": 92.4, "mean_absolute_difference_in_changes_between_members_as_percent_of_their_mean_size": 80.0}, "RPBE against r²SCAN": {"on_each_member's_sign": {"agree": 3, "disagree": 1, "too_close_to_tell": 1}, "on_each_pair's_order": {"agree": 4, "disagree": 4, "too_close_to_tell": 2}, "mean_difference": 4.6, "mean_absolute_difference_as_percent_of_the_mean_size": 84.0, "mean_absolute_difference_in_changes_between_members_as_percent_of_their_mean_size": 104.2}}}, {"quantity": "the change in the ballistic conductance along [1-21], in % of the bare film's", "methods_and_checks": ["Plane-wave DFT in VASP, for perfect, free-standing cuts through the crystal, relaxed in r²SCAN, and scaled to each other method's lattice. The cover has one atom in each repeat of the bare film, or 3.0 per nm². It's perfectly ordered, so it changes the bands but scatters nothing. Its atoms lie 6.2 Å apart, in rows that are 5.4 Å apart and run at 60° to [10-1] and 30° to [1-21]. Sizes are nominal. The ballistic conductance counts the open channels at 300 K, and isn't a resistivity. It hasn't been checked against measurements."], "members": [{"member": "Cl", "note": "It has moments in r²SCAN, unlike the bulk in these runs. r²SCAN tends to overestimate a metal's moments, so they may be too large or spurious. The methods differ by over half on the largest moment, which is part of their spread.", "r²SCAN": -18.0, "PBEsol": -6.0, "RPBE": -6.0}, {"member": "F", "note": "It has moments in r²SCAN, unlike the bulk in these runs. r²SCAN tends to overestimate a metal's moments, so they may be too large or spurious. The methods differ by over half on the largest moment, which is part of their spread.", "r²SCAN": 2.0, "PBEsol": -2.0, "RPBE": -7.0}, {"member": "H", "note": "It has moments in r²SCAN, unlike the bulk in these runs. r²SCAN tends to overestimate a metal's moments, so they may be too large or spurious. The methods differ by over half on the largest moment, which is part of their spread. In r²SCAN the conductance changes by over half within 0.1 eV of the chemical potential, so a small error in the levels would move it much.", "r²SCAN": -65.0, "PBEsol": -23.0, "RPBE": -10.0}, {"member": "N", "note": "It has moments in r²SCAN, unlike the bulk in these runs. r²SCAN tends to overestimate a metal's moments, so they may be too large or spurious. The methods differ by over half on the largest moment, which is part of their spread.", "r²SCAN": 23.0, "PBEsol": -6.0, "RPBE": -27.0}, {"member": "O", "note": "It has moments in r²SCAN, unlike the bulk in these runs. r²SCAN tends to overestimate a metal's moments, so they may be too large or spurious. The methods differ by over half on the largest moment, which is part of their spread. In r²SCAN the conductance changes by over half within 0.1 eV of the chemical potential, so a small error in the levels would move it much. In PBEsol two starts ended in different states of the spins. ", "r²SCAN": -47.0, "PBEsol": -7.0, "RPBE": -32.0}], "agreement": {"margin": 3.0, "all methods": {"on_each_member's_sign": {"agree": 3, "disagree": 1, "too_close_to_tell": 1}, "on_each_pair's_order": {"agree": 2, "disagree": 4, "too_close_to_tell": 4}}, "PBEsol against r²SCAN": {"on_each_member's_sign": {"agree": 3, "disagree": 1, "too_close_to_tell": 1}, "on_each_pair's_order": {"agree": 6, "disagree": 1, "too_close_to_tell": 3}, "mean_difference": 12.2, "mean_absolute_difference_as_percent_of_the_mean_size": 81.9, "mean_absolute_difference_in_changes_between_members_as_percent_of_their_mean_size": 82.7}, "RPBE against r²SCAN": {"on_each_member's_sign": {"agree": 3, "disagree": 1, "too_close_to_tell": 1}, "on_each_pair's_order": {"agree": 4, "disagree": 4, "too_close_to_tell": 2}, "mean_difference": 4.6, "mean_absolute_difference_as_percent_of_the_mean_size": 91.0, "mean_absolute_difference_in_changes_between_members_as_percent_of_their_mean_size": 104.0}}}]}